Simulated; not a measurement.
{"reaction": "RhH(PF3)3 + CH4 → RhH2(CH3)(PF3)3", "what": "Oxidative addition in the gas: the metal inserts into the C–H bond of CH4.", "about": "One reaction of two uncharged molecules in the gas. The first is a precursor for atomic layer or chemical vapour deposition, a fragment of one or the product of its earlier exchanges, and the other a co-reactant, etchant, by-product or radical that it may meet. Such reactions run where doses overlap, and are only analogues of those on a surface. The reaction was listed by rule, so the same pair may react faster in another way, and its molecules may never have been made. Each is taken as a monomer, though some, such as BH3 and many of Al's, dimerise. Formulas show which atoms are joined, and no multiple bonds.", "method": {"program": "PySCF 2.15.1, in Gaussian basis sets with density fitting. Elements beyond Kr have scalar-relativistic core potentials, and lighter ones no relativity.", "search": "The learned potential OrbMol-v2 searched each molecule's shapes, conformers and spins. It sought the path from random guesses with the bonds half made, and by drawing the free molecules together, and followed each saddle down on both sides. Isomers of one complex are taken to interconvert freely.", "structures": "The lowest few forms of each molecule and the lowest path's saddles were relaxed in ωB97X-D3(BJ), in def2-TZVP with def2-SVP on C and H. So were that path's intermediates, and the reactants' complex and the deepest one where the potential binds them by over 34 kJ/mol, in one whole spin. That functional also gave the harmonic vibrations (by finite differences), the dipoles, the Mayer bond orders and the Hirshfeld charges, whose free atoms are spherical, spin-restricted Hartree–Fock ones.", "energies": "Single points on those structures in def2-TZVPD, with no counterpoise correction. ωB97M-V is the main method, and each molecule has the spin that is lowest in it. Open shells are unrestricted, and so is a singlet saddle, pair's complex or molecule with a partly filled d shell, where ωB97X-D3(BJ) finds that lower. Those states were tested for stability only in that functional, from which the others start. The d⁰ molecules of Cr, Ru and Os were tested too, unless a doubt says otherwise, but are taken as open shells only where all four functionals prefer that by 8 kJ/mol or more, since exact exchange favours it. Other singlet molecules are restricted and untested. r²SCAN has no exact exchange, and usually puts barriers too low. Spin–orbit coupling is left out, but for the levels of free O, OH and halogen atoms, which are from separate first-order PBE0 runs in our DFT code.", "thermal_terms": "Ideal gases at 1 bar, of rigid rotors with unscaled harmonic vibrations, each in one conformer. The entropy of modes under about 100 cm⁻¹ is damped by Grimme's formula. All the methods share these terms.", "rates": "Transition-state theory from the free reactants over each saddle, with Eckart's tunnelling. That is in series with their meeting, as hard spheres 5 Å across, and with the products' parting, by detailed balance with such a meeting (or for a single product, with its falling apart at kT/h). They're forward rates, in the limit of high pressure, with any complex in a steady state. An error of 10 kJ/mol changes one eightfold at 300 °C. The shared entropies' error can be tenfold too, and isn't in the spread."}, "known_errors": ["Against measurements on small molecules, ωB97M-V missed three of our five marks. Its reaction enthalpies are off by 7 kJ/mol on average (8%) in 27 cases with no transition metal, which passed, and by 20 (24%) in 14 with one, which missed. Its 16 rates of abstraction are off threefold on average, which passed. Its 12 other rates are off twentyfold, and their changes between like cases by 106%, which missed. The worst are its only two of transition metals: Ti(NMe2)4 with NH3 is ten million times too slow, for no known reason, and Fe(CO)4 with H2, which changes spin, 20,000 times too fast. Its 20 activation energies are off by 7 kJ/mol (42%), which missed. In that order CCSD(T), which lacks that Ti case, is off by 6%, 16%, elevenfold, eightfold and 21%. Four more cases have no calculated rate. Nearly all the rates are of silanes and germanes, and none is of Mo, W, Ru, Rh or Ir, nor of an exchange between centres, a silylation, an addition to an oxo or a transfer of O.", "In 47 random cases with a rate, most of them small, a separate search from other random starts gave one over ten times higher in 1 (2%), by 300,000 times, and over ten times lower in 2.", "DFT refines only the potential's lowest saddle for a stage, unless that fails. "], "molecules": {"RhH(PF3)3": {"spin": "singlet", "charges_e": ["Rh -0.06"], "dipole_D": 0.25, "symmetry_number": 2}, "CH4": {"spin": "singlet", "reacting_bonds": ["C–H 1.10 Å, order 1.00"], "dipole_D": 0.0, "symmetry_number": 12}, "RhH2(CH3)(PF3)3": {"spin": "singlet", "reacting_bonds": ["Rh–C 2.15 Å, order 0.87", "Rh–H 1.58 Å, order 0.84"], "charges_e": ["Rh +0.10"], "dipole_D": 0.7, "symmetry_number": 1}}, "the_parted_bond_in_the_product": "C–H 2.53 Å, order 0.04", "reaction_enthalpy_at_298_K_kJ_mol": {"ωB97M-V": 44.8, "PW6B95-D3(BJ)": 61.3, "PBE0-D3(BJ)": 44.2, "r²SCAN-D4": 29.7, "range": "31.6 kJ/mol, 70% of their mean size", "signs": "agree"}, "of_which_zero_point_kJ_mol": 5.1, "reaction_entropy_at_298_K_J_mol_K": -145.4, "ωB97M-V_reaction_free_energy_at_1_bar_kJ_mol": {"100 °C": 99.2, "200 °C": 113.8, "300 °C": 128.1, "400 °C": 142.3}, "paths": [{"whole_spin": "singlet", "tries": 128, "path": "The lowest found. A lower one may exist.", "stages": [{"saddle_between": "the reactants' complex and the product, by descents on the potential, whose saddle is like this one", "imaginary_mode_cm-1": "886i", "enthalpy_over_the_free_reactants_at_298_K_kJ_mol": {"ωB97M-V": 84.3, "PW6B95-D3(BJ)": 99.0, "PBE0-D3(BJ)": 80.9, "r²SCAN-D4": 70.8, "range": "28.2 kJ/mol, 34% of their mean size", "signs": "agree"}, "of_which_zero_point_kJ_mol": 0.1, "entropy_at_298_K_J_mol_K": -133.0, "parting": ["C–H 1.61 Å, order 0.31"], "forming": ["Rh–C 2.22 Å, order 0.71", "Rh–H 1.59 Å, order 0.66"], "charge_on_the_first_reactants_atoms_e": 0.06, "structure_Å": "Rh 0.00 0.00 0.00; F 0.13 2.03 -2.57; P 0.95 1.50 -1.35; F 2.24 1.07 -2.13; F 1.47 2.87 -0.82; F -0.13 1.85 2.74; P 0.70 0.77 1.97; F 2.09 1.47 2.04; F 0.89 -0.25 3.13; F -2.76 1.38 -1.02; P -2.14 0.47 0.09; F -2.77 1.18 1.33; F -3.16 -0.71 -0.02; H -0.46 -0.67 -1.36; C 1.50 -1.64 0.05; H 1.94 -1.83 1.04; H -0.03 -1.49 0.54; H 1.20 -2.60 -0.38; H 2.26 -1.21 -0.60"}]}], "rates": {"°C": [100, 200, 300, 400], "log10_rate_constant_cm3_per_molecule_and_s": {"ωB97M-V": [-25.0, -22.4, -20.7, -19.4], "PW6B95-D3(BJ)": [-27.0, -24.0, -22.0, -20.6], "PBE0-D3(BJ)": [-24.5, -22.0, -20.4, -19.2], "r²SCAN-D4": [-23.1, -20.9, -19.4, -18.4], "range": [3.9, 3.1, 2.6, 2.2]}, "ωB97M-V_log10_chance_per_collision": [-15.7, -13.2, -11.5, -10.3], "ωB97M-V_limited_at_300_°C_by": "a saddle", "ωB97M-V_tunnelling_factor_at_the_highest_saddle": [1.7, 1.4, 1.2, 1.2]}, "doubts": ["A single product has to lose its energy in collisions, so at a reactor's low pressure the rate can be far lower, or the product may fall apart in another way."], "run_times": ["search over shapes, conformers and spins, with the learned potential OrbMol-v2, 3 runs (5 to 19 atoms): 9 to 99 s each on 4 vCPUs (AMD EPYC, Intel Xeon).", "ωB97X-D3(BJ) relaxations and vibrations, and single points in four functionals, in PySCF, 2 runs (14 to 19 atoms): 2,418 to 2,845 s each on 32 vCPUs (AMD EPYC).", "ωB97X-D3(BJ) relaxations and vibrations, and single points in four functionals, in PySCF (5 atoms): 15 s on 4 vCPUs (AMD EPYC).", "search for a reaction's path, with the learned potential OrbMol-v2, 2 runs (19 atoms): 529 to 611 s each on 16 vCPUs (AMD EPYC).", "ωB97X-D3(BJ) saddle search and vibrations, and single points in four functionals, in PySCF (19 atoms): 2,505 s on 32 vCPUs (Intel Xeon)."]}